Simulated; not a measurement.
{"material": "C2/m TaAs₂(20-1) on I-42d AgAlSe₂(110)", "family": "metals on semiconductors and insulators", "design": {"substrate": "AgAlSe2", "film": "TaAs2", "fit": 1}, "method": "One abrupt interface between two stoichiometric slabs in vacuum, at 0 K, with the film strained to the substrate. Indices are on the axes of each space group's standard setting. Each crystal was relaxed beforehand in r²SCAN+rVV10 in VASP. The learned potential PET-MAD ranked its faces and endings, and with D3 chose the arrangement, and but for magnetic metals and some other magnets set the film's thinning and inner displacements and each slab's far face, which DFT holds as they are. r²SCAN+rVV10 in our DFT code (PAW, 480 eV, dipole correction) relaxed up to 6 Å on each side of the interface, and the same atoms of each slab alone, for up to three pairs of endings. The values are those of the pair with the highest work of separation less the cost of its two cuts, which is the potential's less what the bare slabs gain in DFT. Band edges are those of the unstrained bulk crystals in HSE06, plus any spin–orbit shift from r²SCAN in VASP, lined up by the atoms' potentials in each slab's middle, and followed to the interface along any field there.", "check_against_measurements": {"summary": "The barriers were compared with published measurements on 249 pairs, whatever face was measured and with a pair's two barriers related by its measured gap, and were 0.45 eV off for electrons and 0.53 for holes (root mean square), with the largest misses on wide gaps. Their differences between two substrates under one metal beat predicting none, though for electrons only narrowly without the gaps of over 5 eV, but those between two metals on one substrate didn't: they were 0.44 eV off against 0.38, though 70% of those measured at 0.2 eV or more had the right sign. The works were compared with those of 62 pairs, mostly from liquid drops on ceramics or glass and then raised by 28% (the median by which the solid metals' calculated surface energies exceed their liquids' measured surface tensions), and were 0.76 J/m² too high on average, most of all on nitrides, SiC and diamond, and their differences were worse than predicting none (1.04 against 0.54 J/m²). The dipole is unchecked. Where two metals' barriers were calculated to differ by 0.65 eV or more, the measured difference was typically a third of that, so a ranking of metals is the calculation's, and may not hold in real contacts. The 25 electron barriers that were calculated at 0.6 eV or less, with 1.5 eV or more for holes, were 0.5 eV too low on average. About a fifth of the library was added after this comparison: most of its magnets, ordered alloys and semimetals, every crystal of over 24 atoms, and those with Pr, Nd or a noble gas. Eleven electron barriers with those metals, seven of them Cr's, were then 0.77 eV off, or 0.43 without Cr on BN, which was 2.2 eV too low. Three more were stopped unfinished.", "properties": {"electron barrier": {"bar": "missed, with an error in a change of substrate of 0.63 eV, against a bar of 0.40 and 1.31 for predicting no change", "least_change_taken_as_resolved": "0.65 eV"}, "hole barrier": {"bar": "missed, with an error in a change of substrate of 0.80 eV, against a bar of 0.40 and 1.71 for predicting no change", "least_change_taken_as_resolved": "0.8 eV"}}, "failed": {"a barrier's change between two metals on one substrate": "an error of 0.44 eV, against a bar of 0.40 and 0.38 for predicting no change", "work of separation": "an error in a change of 1.04 J/m², against a bar of 0.45 and 0.54 for predicting no change"}}, "known_limit": "Against measurements of liquid metals on crystals with a gap, this method's works of separation did worse than predicting no change. They are those of ideal, clean faces, and can be many times the measured ones, above all on diamond, SiC and nitrides. Our DFT code often warns that a k-mesh, which is shifted off Γ, lacks the crystal's symmetry. For 107 bulk crystals with that warning, the HSE06 gaps were within 0.1 eV of VASP's. Its effect on the slabs is untested.", "warnings": ["Nothing tests how far the two crystals would react in time, or whether this interface could be grown. Other faces, endings or oxygen contents can give very different values."], "caution": "Some of these results are doubtful; see the notes after them.", "substrate": {"formula": "AgAlSe2", "space_group": "I-42d", "lattice_lengths_A": [5.976, 5.976, 10.875], "face": "(110)", "cells_in_the_ending": 1, "outer_planes_before_relaxing": "AgAlSe, Se at 0.3 Å, AgAlSe at 2.2 Å, Se at 2.4 Å", "on_the_relaxed_bare_face": "each element's outermost atom lies at a depth of 0.0 Å for Se, 1.1 Å for Ag and 1.2 Å for Al", "hse06_gap_eV": 2.31, "r2scan_rvv10_gap_without_spin_orbit_coupling_eV": 1.78, "spin_orbit_coupling_included": true, "bare_ionisation_energy_eV": 6.37, "bare_electron_affinity_eV": 4.05}, "film": {"formula": "TaAs2", "space_group": "C2/m", "lattice_lengths_A": [9.348, 3.406, 7.78], "face": "(20-1)", "cells_in_the_ending": 1, "outer_planes_before_relaxing": "As₂, Ta at 0.8 Å, Ta at 1.9 Å, As₂ at 2.6 Å", "on_the_relaxed_bare_face": "each element's outermost atom lies at a depth of 0.0 Å for As and 0.8 Å for Ta", "note": "The lattice lengths are the unstrained crystal's, and the bare levels the strained film's.", "bare_work_function_eV": 5.24}, "fit": "2 cells of TaAs₂(20-1) on 1 of AgAlSe₂(110), with [112] along [1-11], in 46.0 Å² and 72 atoms; the film is strained by +1.1% and −1.9% in the plane and +0.4% along its normal", "values": {"electron_barrier_eV": 0.89, "hole_barrier_eV": 1.42, "work_of_separation_J_per_m2": 0.94, "shortest_distance_across_A": 2.45, "interface_dipole_eV": 0.3}, "standard_errors": {}, "definitions": {"electron_barrier_eV": "The substrate's conduction edge less the Fermi level.", "hole_barrier_eV": "The Fermi level less the substrate's valence edge.", "work_of_separation_J_per_m2": "The energy to part the interface into two relaxed slabs, with the film still strained.", "shortest_distance_across_A": "The shortest distance between an atom of the substrate and one of the film.", "interface_dipole_eV": "How far joining raises the film's levels against the substrate's, from where a common vacuum level puts them."}, "search": ["the learned potential PET-MAD, with D3's dispersion, relaxed 32 placings, and has a work of separation of 1.02 J/m² for this one", "AgAlSe₂ ends, before relaxing and in one cell of its face, in AgAlSe, Se at 0.3 Å, AgAlSe at 2.2 Å, Se at 2.4 Å", "TaAs₂ ends, before relaxing and in one cell of its face, in As₂, Ta at 0.8 Å, Ta at 1.9 Å, As₂ at 2.6 Å"], "other_endings": [], "bonding": "shortest distance across 2.45 Å (As–Se, the film's atom first); contacts within 1.17 times their covalent radii and 0.7 Å of both atoms' shortest: As–Se 2.2 per nm² at 2.45 Å, As–Al 2.2 per nm² at 2.48 Å, As–Ag 4.4 per nm² at 2.65–2.69 Å, Ta–Ag 2.2 per nm² at 3.00 Å, Ta–Se 2.2 per nm² at 3.19 Å", "structure": {"cell_A": [[6.887, 0.0, 0.0], [-1.701, 6.673, 0.0], [0.0, 0.0, 44.8]], "symbols": "Se Ag Al Se Se Ag Al Se Se Ag Al Se Se Ag Al Se Se Ag Al Se Se Ag Al Se Se Ag Al Se Se Ag Al Se Se Ag Al Se As As Ta Ta As As As As Ta Ta As As As As Ta Ta As As As As Ta Ta As As As As Ta Ta As As As As Ta Ta As As", "substrate_atoms": 36, "positions_from_the_learned_potential_A": [[0.32, 2.67, 6.6], [6.6, 0.43, 7.71], [2.09, 3.53, 7.75], [2.6, 5.79, 7.28], [3.68, 2.46, 9.14], [-0.52, 3.2, 9.02], [3.42, 0.07, 9.26], [-0.51, 5.88, 9.49], [2.89, 5.98, 11.23], [2.58, 3.35, 11.39], [5.17, 6.67, 11.39], [0.11, 2.38, 11.51], [-0.72, 5.72, 13.34], [3.44, 0.0, 13.49], [-0.85, 3.34, 13.49], [3.76, 2.62, 13.65], [0.32, 2.62, 15.45], [0.0, 0.0, 15.61], [2.59, 3.34, 15.61], [2.72, 5.72, 15.76], [3.57, 2.38, 17.56], [-0.85, 3.34, 17.72], [3.44, -0.0, 17.72], [-0.53, 5.96, 17.87], [2.94, 5.93, 19.64], [2.67, 3.32, 19.86], [0.01, 0.04, 19.83], [0.19, 2.42, 19.98], [-0.89, 5.74, 21.88], [1.56, 6.52, 21.78], [-0.82, 3.34, 21.93], [3.88, 2.41, 22.01], [0.37, 2.62, 23.87], [5.21, 6.43, 24.4], [2.69, 3.15, 23.91], [2.74, 5.55, 23.93], [2.09, 5.52, 38.2], [-1.21, 6.44, 38.03], [5.17, 0.98, 37.33], [2.48, 0.28, 36.28], [0.22, 1.48, 35.65], [3.08, 5.77, 35.42], [2.74, 0.36, 33.55], [6.45, 1.3, 33.34], [3.33, 5.84, 32.73], [1.51, 1.81, 31.62], [-1.61, 6.35, 31.01], [3.8, 0.63, 30.8], [1.77, 1.89, 28.93], [4.62, 6.16, 28.7], [4.06, 0.69, 28.08], [1.39, 0.01, 27.07], [6.05, 1.18, 26.46], [1.86, 5.47, 26.21], [2.94, 2.18, 38.2], [-0.36, 3.1, 38.03], [4.32, 4.32, 37.33], [1.63, 3.62, 36.28], [-0.63, 4.82, 35.65], [3.93, 2.44, 35.42], [1.89, 3.69, 33.55], [5.6, 4.63, 33.34], [4.18, 2.5, 32.73], [0.66, 5.15, 31.62], [-0.76, 3.01, 31.01], [2.96, 3.96, 30.79], [0.92, 5.2, 28.92], [5.48, 2.84, 28.68], [3.22, 4.03, 28.06], [0.53, 3.31, 26.97], [5.23, 4.55, 26.31], [2.82, 2.12, 26.14]], "relaxed_positions_A": [[0.32, 2.67, 6.6], [6.6, 0.43, 7.71], [2.09, 3.53, 7.75], [2.6, 5.79, 7.28], [3.68, 2.46, 9.14], [-0.52, 3.2, 9.02], [3.42, 0.07, 9.26], [-0.51, 5.88, 9.49], [2.89, 5.98, 11.23], [2.58, 3.35, 11.39], [5.17, 6.67, 11.39], [0.11, 2.38, 11.51], [-0.72, 5.72, 13.34], [3.44, 0.0, 13.49], [-0.85, 3.34, 13.49], [3.76, 2.62, 13.65], [0.32, 2.62, 15.45], [0.0, 0.0, 15.61], [2.59, 3.34, 15.61], [2.72, 5.72, 15.76], [3.57, 2.38, 17.56], [-0.85, 3.34, 17.72], [3.44, 0.0, 17.72], [-0.53, 5.96, 17.87], [2.95, 5.93, 19.63], [2.72, 3.32, 19.91], [0.02, 0.04, 19.84], [0.22, 2.42, 19.96], [-0.87, 5.74, 21.87], [1.59, 6.52, 21.78], [-0.75, 3.35, 21.94], [3.94, 2.42, 22.04], [0.44, 2.62, 23.87], [5.22, 6.43, 24.39], [2.75, 3.18, 23.93], [2.72, 5.58, 23.98], [2.05, 5.51, 38.24], [-1.25, 6.43, 38.08], [5.13, 0.97, 37.38], [2.44, 0.27, 36.33], [0.18, 1.47, 35.7], [3.04, 5.76, 35.47], [2.7, 0.35, 33.6], [6.42, 1.29, 33.39], [3.29, 5.83, 32.78], [1.48, 1.8, 31.67], [-1.65, 6.34, 31.06], [3.77, 0.62, 30.85], [1.72, 1.88, 28.96], [4.6, 6.16, 28.72], [4.03, 0.69, 28.15], [1.35, 0.02, 27.07], [5.99, 1.18, 26.43], [1.86, 5.48, 26.27], [2.9, 2.17, 38.24], [-0.4, 3.09, 38.08], [4.28, 4.31, 37.38], [1.59, 3.61, 36.33], [-0.67, 4.81, 35.7], [3.89, 2.43, 35.47], [1.85, 3.69, 33.6], [5.57, 4.63, 33.39], [4.14, 2.5, 32.78], [0.63, 5.14, 31.67], [-0.8, 3.0, 31.06], [2.93, 3.95, 30.85], [0.87, 5.19, 28.92], [5.46, 2.84, 28.7], [3.19, 4.02, 28.11], [0.51, 3.3, 26.98], [5.19, 4.56, 26.32], [2.81, 2.15, 26.18]], "largest_force_eV_per_A": 0.025}, "notes_on_the_results": {"warnings": ["TaAs₂ has few states at its Fermi level, which its faces, strain or doping can therefore move, and it's calculated without spin–orbit coupling."]}, "run_times": ["structure search with the learned potential PET-MAD and D3 (72 atoms): 90 s on 16 vCPUs (AMD EPYC).", "r²SCAN+rVV10 potentials and edges of a bulk crystal in our DFT code (8 atoms): 6 s on 16 vCPUs (AMD EPYC).", "HSE06 band edges of a bulk crystal in our DFT code (8 atoms): 9 s on 16 vCPUs (AMD EPYC).", "r²SCAN+rVV10 relaxation of a slab in our DFT code, 3 runs (36 to 72 atoms): 78 to 362 s each on 16 vCPUs (Intel Xeon).", "r²SCAN+rVV10 single point of a slab in our DFT code (72 atoms): 291 s on 60 vCPUs (AMD EPYC).", "r²SCAN+rVV10 single point of a slab in our DFT code, 2 runs (36 atoms): 178 to 217 s each on 16 vCPUs (Intel Xeon)."]}